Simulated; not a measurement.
{"material": "Fm-3m Ir₂P(110) on R-3m NaInSe₂(10-14)", "family": "metals on semiconductors and insulators", "design": {"substrate": "NaInSe2", "film": "Ir2P", "fit": 1}, "method": "One abrupt interface between two stoichiometric slabs in vacuum, at 0 K, with the film strained to the substrate. Indices are on the axes of each space group's standard setting. Each crystal was relaxed beforehand in r²SCAN+rVV10 in VASP. The learned potential PET-MAD ranked its faces and endings, and with D3 chose the arrangement, and but for magnetic metals and some other magnets set the film's thinning and inner displacements and each slab's far face, which DFT holds as they are. r²SCAN+rVV10 in our DFT code (PAW, 480 eV, dipole correction) relaxed up to 6 Å on each side of the interface, and the same atoms of each slab alone, for up to three pairs of endings. The values are those of the pair with the highest work of separation less the cost of its two cuts, which is the potential's less what the bare slabs gain in DFT. Band edges are those of the unstrained bulk crystals in HSE06, plus any spin–orbit shift from r²SCAN in VASP, lined up by the atoms' potentials in each slab's middle, and followed to the interface along any field there.", "check_against_measurements": {"summary": "The barriers were compared with published measurements on 249 pairs, whatever face was measured and with a pair's two barriers related by its measured gap, and were 0.45 eV off for electrons and 0.53 for holes (root mean square), with the largest misses on wide gaps. Their differences between two substrates under one metal beat predicting none, though for electrons only narrowly without the gaps of over 5 eV, but those between two metals on one substrate didn't: they were 0.44 eV off against 0.38, though 70% of those measured at 0.2 eV or more had the right sign. The works were compared with those of 62 pairs, mostly from liquid drops on ceramics or glass and then raised by 28% (the median by which the solid metals' calculated surface energies exceed their liquids' measured surface tensions), and were 0.76 J/m² too high on average, most of all on nitrides, SiC and diamond, and their differences were worse than predicting none (1.04 against 0.54 J/m²). The dipole is unchecked. Where two metals' barriers were calculated to differ by 0.65 eV or more, the measured difference was typically a third of that, so a ranking of metals is the calculation's, and may not hold in real contacts. The 25 electron barriers that were calculated at 0.6 eV or less, with 1.5 eV or more for holes, were 0.5 eV too low on average. About a fifth of the library was added after this comparison: most of its magnets, ordered alloys and semimetals, every crystal of over 24 atoms, and those with Pr, Nd or a noble gas. Eleven electron barriers with those metals, seven of them Cr's, were then 0.77 eV off, or 0.43 without Cr on BN, which was 2.2 eV too low. Three more were stopped unfinished.", "properties": {"electron barrier": {"bar": "missed, with an error in a change of substrate of 0.63 eV, against a bar of 0.40 and 1.31 for predicting no change", "least_change_taken_as_resolved": "0.65 eV"}, "hole barrier": {"bar": "missed, with an error in a change of substrate of 0.80 eV, against a bar of 0.40 and 1.71 for predicting no change", "least_change_taken_as_resolved": "0.8 eV"}}, "failed": {"a barrier's change between two metals on one substrate": "an error of 0.44 eV, against a bar of 0.40 and 0.38 for predicting no change", "work of separation": "an error in a change of 1.04 J/m², against a bar of 0.45 and 0.54 for predicting no change"}}, "known_limit": "Against measurements of liquid metals on crystals with a gap, this method's works of separation did worse than predicting no change. They are those of ideal, clean faces, and can be many times the measured ones, above all on diamond, SiC and nitrides. Our DFT code often warns that a k-mesh, which is shifted off Γ, lacks the crystal's symmetry. For 107 bulk crystals with that warning, the HSE06 gaps were within 0.1 eV of VASP's. Its effect on the slabs is untested.", "warnings": ["Nothing tests how far the two crystals would react in time, or whether this interface could be grown. Other faces, endings or oxygen contents can give very different values."], "caution": "Some of these results are doubtful; see the notes after them.", "substrate": {"formula": "NaInSe2", "space_group": "R-3m", "lattice_lengths_A": [3.979, 3.979, 20.692], "face": "(10-14)", "cells_in_the_ending": 1, "outer_planes_before_relaxing": "NaInSe₂, NaInSe₂ at 3.0 Å", "on_the_relaxed_bare_face": "each element's outermost atom lies at a depth of 0.0 Å for Se, 0.2 Å for Na and 0.5 Å for In", "hse06_gap_eV": 1.78, "r2scan_rvv10_gap_without_spin_orbit_coupling_eV": 1.46, "spin_orbit_coupling_included": true, "bare_ionisation_energy_eV": 5.6, "bare_electron_affinity_eV": 3.82}, "film": {"formula": "Ir2P", "space_group": "Fm-3m", "lattice_lengths_A": [5.531, 5.531, 5.531], "face": "(110)", "cells_in_the_ending": 1, "outer_planes_before_relaxing": "Ir₂P, Ir₂P at 2.0 Å", "on_the_relaxed_bare_face": "each element's outermost atom lies at a depth of 0.0 Å for P and 0.1 Å for Ir", "note": "The lattice lengths are the unstrained crystal's, and the bare levels the strained film's.", "bare_work_function_eV": 5.13}, "fit": "3 cells of Ir₂P(110) on 2 of NaInSe₂(10-14), with [1-10] along [1-210], in 66.0 Å² and 118 atoms; the film is strained by +1.8% and −0.1% in the plane and −1.2% along its normal", "values": {"electron_barrier_eV": 0.05, "hole_barrier_eV": 1.73, "work_of_separation_J_per_m2": 1.29, "shortest_distance_across_A": 2.5, "interface_dipole_eV": 1.26}, "standard_errors": {"electron_barrier_eV": 0.2, "hole_barrier_eV": 0.2, "interface_dipole_eV": 0.2}, "definitions": {"electron_barrier_eV": "The substrate's conduction edge less the Fermi level.", "hole_barrier_eV": "The Fermi level less the substrate's valence edge.", "work_of_separation_J_per_m2": "The energy to part the interface into two relaxed slabs, with the film still strained.", "shortest_distance_across_A": "The shortest distance between an atom of the substrate and one of the film.", "interface_dipole_eV": "How far joining raises the film's levels against the substrate's, from where a common vacuum level puts them.", "standard_errors": "Rough allowances for tied endings, a field in a slab, charge in r²SCAN's bands or a semimetal's gap on the k-mesh. They aren't statistical, and leave out the method's own error."}, "search": ["the learned potential PET-MAD, with D3's dispersion, relaxed 32 placings, and has a work of separation of 1.35 J/m² for this one", "NaInSe₂ ends, before relaxing and in one cell of its face, in NaInSe₂, NaInSe₂ at 3.0 Å", "Ir₂P ends, before relaxing and in one cell of its face, in Ir₂P, Ir₂P at 2.0 Å"], "other_endings": [], "bonding": "shortest distance across 2.50 Å (Ir–Se, the film's atom first); contacts within 1.17 times their covalent radii and 0.7 Å of both atoms' shortest: Ir–Se 9.1 per nm² at 2.50–2.76 Å, Ir–In 4.5 per nm² at 2.68–3.29 Å, P–In 1.5 per nm² at 2.87 Å, P–Na 1.5 per nm² at 2.87 Å, Ir–Na 6.1 per nm² at 3.05–3.31 Å", "structure": {"cell_A": [[3.979, 0.0, 0.0], [0.0, 16.576, 0.0], [0.0, 0.0, 46.08]], "symbols": "Se Na In Se Se Na In Se Se Na In Se Se Na In Se Se Na In Se Se Na In Se Se Na In Se Se Na In Se Se Na In Se Se Na In Se Se Na In Se Se Na In Se Se Na In Se Se Na In Se Se Na In Se Se Na In Se Ir Ir P Ir Ir P Ir Ir P Ir Ir P Ir Ir P Ir Ir P Ir Ir P Ir Ir P Ir Ir P Ir Ir P Ir Ir P Ir Ir P Ir Ir P Ir Ir P Ir Ir P Ir Ir P Ir Ir P Ir Ir P", "substrate_atoms": 64, "positions_from_the_learned_potential_A": [[0.01, 5.41, 6.83], [2.0, 3.14, 7.04], [1.99, 7.16, 7.33], [3.98, 0.83, 7.16], [1.99, 7.31, 9.98], [0.0, 5.08, 9.86], [0.0, 0.97, 9.92], [1.99, 2.87, 10.03], [0.0, 0.95, 12.71], [1.99, 7.02, 12.81], [1.99, 2.88, 12.81], [3.98, 4.8, 12.91], [1.99, 2.87, 15.58], [0.0, 0.64, 15.68], [0.0, 4.79, 15.68], [1.99, 6.71, 15.78], [0.0, 4.78, 18.45], [1.99, 2.56, 18.55], [1.99, 6.7, 18.55], [3.98, 0.34, 18.64], [1.99, 6.69, 21.31], [0.0, 4.47, 21.41], [0.0, 0.32, 21.41], [1.99, 2.25, 21.51], [0.01, 0.34, 24.18], [2.02, 6.38, 24.27], [2.02, 2.28, 24.2], [0.02, 4.16, 24.59], [1.83, 2.05, 27.08], [3.83, 16.5, 26.97], [3.97, 3.93, 27.38], [1.96, 6.17, 27.32], [0.01, 13.7, 6.83], [2.0, 11.42, 7.04], [1.99, 15.44, 7.33], [3.98, 9.11, 7.16], [1.99, 15.6, 9.98], [0.0, 13.37, 9.86], [0.0, 9.25, 9.92], [1.99, 11.15, 10.03], [0.0, 9.24, 12.71], [1.99, 15.31, 12.81], [1.99, 11.17, 12.81], [3.98, 13.09, 12.91], [1.99, 11.15, 15.58], [0.0, 8.93, 15.68], [0.0, 13.08, 15.68], [1.99, 15.0, 15.78], [0.0, 13.06, 18.45], [1.99, 10.84, 18.55], [1.99, 14.99, 18.55], [3.98, 8.62, 18.64], [1.99, 14.97, 21.31], [-0.0, 12.75, 21.41], [-0.0, 8.61, 21.41], [1.99, 10.53, 21.51], [0.01, 8.61, 24.22], [1.99, 14.68, 24.24], [2.01, 10.49, 24.2], [3.98, 12.49, 24.43], [1.88, 10.46, 27.03], [3.97, 8.38, 27.32], [3.84, 12.42, 27.11], [1.83, 14.44, 27.52], [0.36, 1.93, 39.22], [0.36, 4.73, 39.22], [2.35, 3.33, 39.25], [2.35, 4.72, 37.33], [2.35, 1.95, 37.33], [0.36, 6.09, 37.36], [0.36, 1.95, 35.42], [0.36, 4.71, 35.42], [2.35, 3.33, 35.4], [2.36, 4.71, 33.46], [2.35, 1.95, 33.47], [0.36, 6.08, 33.51], [0.37, 1.96, 31.56], [0.41, 4.69, 31.55], [2.38, 3.33, 31.45], [2.53, 4.7, 29.48], [2.4, 1.91, 29.56], [0.29, 6.17, 29.81], [0.36, 12.98, 39.22], [0.36, 15.78, 39.22], [2.35, 14.38, 39.25], [2.35, 15.77, 37.33], [2.35, 13.0, 37.33], [0.36, 0.57, 37.36], [0.36, 13.0, 35.42], [0.36, 15.76, 35.42], [2.35, 14.38, 35.4], [2.34, 15.77, 33.49], [2.36, 13.0, 33.48], [0.36, 0.58, 33.51], [0.38, 13.01, 31.58], [0.35, 15.75, 31.59], [2.36, 14.38, 31.53], [2.34, 15.74, 29.61], [2.46, 13.0, 29.57], [0.37, 0.54, 29.73], [0.36, 7.46, 39.22], [0.36, 10.26, 39.22], [2.35, 8.86, 39.25], [2.35, 10.24, 37.33], [2.35, 7.47, 37.33], [0.36, 11.62, 37.36], [0.36, 7.48, 35.42], [0.36, 10.23, 35.42], [2.35, 8.86, 35.4], [2.34, 10.24, 33.48], [2.33, 7.47, 33.49], [0.36, 11.62, 33.51], [0.31, 7.52, 31.62], [0.33, 10.23, 31.59], [2.31, 8.88, 31.5], [2.33, 10.24, 29.58], [2.25, 7.4, 29.62], [0.41, 11.61, 29.76]], "relaxed_positions_A": [[0.01, 5.41, 6.83], [2.0, 3.14, 7.04], [1.99, 7.16, 7.33], [3.98, 0.83, 7.16], [1.99, 7.31, 9.98], [0.0, 5.08, 9.86], [0.0, 0.97, 9.92], [1.99, 2.87, 10.03], [0.0, 0.95, 12.71], [1.99, 7.02, 12.81], [1.99, 2.88, 12.81], [3.98, 4.8, 12.91], [1.99, 2.87, 15.58], [0.0, 0.64, 15.68], [0.0, 4.79, 15.68], [1.99, 6.71, 15.78], [0.0, 4.78, 18.45], [1.99, 2.56, 18.55], [1.99, 6.7, 18.55], [3.98, 0.34, 18.64], [1.99, 6.69, 21.31], [0.0, 4.47, 21.41], [0.0, 0.32, 21.41], [1.99, 2.25, 21.51], [0.02, 0.32, 24.16], [2.01, 6.38, 24.32], [2.02, 2.29, 24.24], [0.02, 4.16, 24.52], [1.87, 2.1, 27.08], [3.89, 16.56, 26.99], [4.04, 4.02, 27.4], [1.99, 6.22, 27.28], [0.01, 13.7, 6.83], [2.0, 11.42, 7.04], [1.99, 15.44, 7.33], [3.98, 9.11, 7.16], [1.99, 15.6, 9.98], [0.0, 13.37, 9.86], [0.0, 9.25, 9.92], [1.99, 11.15, 10.03], [0.0, 9.24, 12.71], [1.99, 15.31, 12.81], [1.99, 11.17, 12.81], [3.98, 13.09, 12.91], [1.99, 11.15, 15.58], [0.0, 8.93, 15.68], [0.0, 13.08, 15.68], [1.99, 15.0, 15.78], [0.0, 13.06, 18.45], [1.99, 10.84, 18.55], [1.99, 14.99, 18.55], [3.98, 8.62, 18.64], [1.99, 14.97, 21.31], [0.0, 12.75, 21.41], [0.0, 8.61, 21.41], [1.99, 10.53, 21.51], [0.01, 8.59, 24.18], [2.01, 14.67, 24.29], [2.0, 10.49, 24.24], [3.99, 12.47, 24.36], [1.93, 10.55, 27.03], [4.01, 8.43, 27.4], [3.9, 12.51, 27.09], [1.92, 14.47, 27.49], [0.34, 1.91, 39.25], [0.34, 4.71, 39.25], [2.33, 3.31, 39.28], [2.33, 4.69, 37.36], [2.33, 1.92, 37.36], [0.34, 6.07, 37.39], [0.34, 1.93, 35.45], [0.34, 4.68, 35.45], [2.33, 3.31, 35.44], [2.35, 4.68, 33.49], [2.34, 1.91, 33.5], [0.34, 6.05, 33.54], [0.35, 1.94, 31.58], [0.39, 4.67, 31.56], [2.36, 3.31, 31.5], [2.51, 4.65, 29.5], [2.37, 1.9, 29.58], [0.25, 6.15, 29.84], [0.34, 12.96, 39.25], [0.34, 15.76, 39.25], [2.33, 14.36, 39.28], [2.33, 15.74, 37.36], [2.33, 12.97, 37.36], [0.34, 0.55, 37.39], [0.34, 12.98, 35.45], [0.34, 15.73, 35.45], [2.33, 14.36, 35.44], [2.32, 15.74, 33.51], [2.34, 12.97, 33.51], [0.34, 0.55, 33.53], [0.37, 12.99, 31.58], [0.33, 15.73, 31.61], [2.34, 14.35, 31.56], [2.34, 15.71, 29.62], [2.41, 12.97, 29.57], [0.35, 0.52, 29.77], [0.34, 7.43, 39.25], [0.34, 10.23, 39.25], [2.33, 8.84, 39.28], [2.33, 10.22, 37.36], [2.33, 7.45, 37.36], [0.34, 11.6, 37.39], [0.34, 7.46, 35.45], [0.34, 10.21, 35.45], [2.33, 8.83, 35.44], [2.31, 10.23, 33.51], [2.31, 7.45, 33.52], [0.34, 11.6, 33.53], [0.3, 7.49, 31.65], [0.31, 10.2, 31.61], [2.29, 8.85, 31.55], [2.29, 10.2, 29.61], [2.22, 7.36, 29.63], [0.35, 11.57, 29.77]], "largest_force_eV_per_A": 0.036}, "notes_on_the_results": {"warnings": ["The Fermi level has reached r²SCAN's own conduction band, whose carriers hold it back, so the barriers are less sure. The edges are read just behind the relaxed atoms."]}, "run_times": ["structure search with the learned potential PET-MAD and D3 (118 atoms): 201 s on 16 vCPUs (AMD EPYC).", "r²SCAN+rVV10 potentials and edges of a bulk crystal in our DFT code (4 atoms): 10 s on 16 vCPUs (AMD EPYC).", "HSE06 band edges of a bulk crystal in our DFT code (4 atoms): 7 s on 16 vCPUs (AMD EPYC).", "r²SCAN+rVV10 relaxation of a slab in our DFT code, 3 runs (54 to 118 atoms): 52 to 611 s each on 16 vCPUs (AMD EPYC, Intel Xeon).", "r²SCAN+rVV10 single point of a slab in our DFT code, 3 runs (54 to 118 atoms): 53 to 302 s each on 16 vCPUs (Intel Xeon)."]}